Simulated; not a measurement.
{"series": "Mo clusters on α-cristobalite SiO₂(101) with 4.9 Cl per nm²", "what_changes": "the number of atoms", "about": "These values are gathered from the members' own records, and the series may have further members that aren't given here. A pair of members is compared in the methods that have both. The methods disagree on it if two put it in opposite orders, each by more than any stated margin, and it's otherwise too close to tell if one is within that margin. Signs are counted likewise. A percentage is null where the mean size is within the margin. Agreement between methods doesn't show that they're right.", "quantities": [{"quantity": "heaped less flat, for the whole cluster (positive if flat is lower), in eV", "methods_and_checks": ["Slab DFT in our DFT code, on the lowest flat and heaped clusters that a search with learned potentials and DFT found. Each semilocal method relaxed those, and any hybrid's or VASP's values are single points. A positive binding is a gain. One that breaks or much stretches a bond of the slab counts as reacted, and is used only where no other was found, or where most clusters react. A cluster is heaped if an atom sits on top of others, or stands over 1.2 Å above one and clearly further from the slab, so an upright one counts. Any other is called flat, and can be tilted, puckered or even three-dimensional. Either may be a saddle. This method missed our own marks against measurements. In r²SCAN+rVV10, dimers' binding on metals had a median error of 47% (0.09 eV; always guessing the measured median gives 34%), too strong in 6 of 14, with the right sign in 10 of 11 changes over 0.1 eV. Lone atoms' binding, nearly all on metals, had a median error of 26% (0.53 eV; always guessing the measured median gives 15%), too strong in 21 of 26, with the right sign in 48 of 62 changes over 0.1 eV. Whether the flat cluster of six is the lower gave the observed wetting in 50 of 59 pairs, and wrongly said 'wets' in 9 and 'does not wet' in 0, while guessing that metals alone are wetted gets 50. No nitride, silica or passivated face was among these. The search can miss a form's lowest cluster, and the slab, its mesh or a sheet's cell can be too small. A search of twice the effort from another seed, on 25 random pairs whose surface mostly stays intact, ended over 0.1 eV lower for 8 of 129 structures and as much higher for 1 (by at most 1.2 eV, or 11% of that one's binding against free atoms). It found 6 forms that the first hadn't, and missed 3. With a denser mesh (and a metal one layer thicker) or a wider sheet, the binding per atom of 12 clusters of four against free atoms moved by at most 0.09 eV (2%). Heaped less flat moved by at most 0.11 eV (10% of its mean size), but for one case whose new search missed the lowest heap, by 2.0 eV."], "members": [{"member": "2 atoms", "note": "A reacted structure lies 3.4 eV lower in r²SCAN+rVV10. Its own record lists doubts.", "r²SCAN+rVV10": 0.06, "PBEsol": 0.01, "rev-vdW-DF2": 0.04, "HSE06+D3(BJ)": 0.06}, {"member": "3 atoms", "note": "Its flat form's atoms differ in height by 1.2 Å, so that form isn't a level layer. A reacted structure lies 4.1 eV lower in r²SCAN+rVV10. Its own record lists doubts.", "r²SCAN+rVV10": -0.05, "rev-vdW-DF2": -0.12}], "agreement": {"margin": 0.05, "all methods": {"on_each_member's_sign": {"agree": 0, "disagree": 0, "too_close_to_tell": 2}, "on_each_pair's_order": {"agree": 1, "disagree": 0}}, "rev-vdW-DF2 against r²SCAN+rVV10": {"on_each_member's_sign": {"agree": 0, "disagree": 0, "too_close_to_tell": 2}, "on_each_pair's_order": {"agree": 1, "disagree": 0}, "mean_difference": -0.045, "mean_absolute_difference_as_percent_of_the_mean_size": 81.8, "mean_absolute_difference_in_changes_between_members_as_percent_of_their_mean_size": 45.5}}}, {"quantity": "binding of the last atom, against a lone adatom, in eV", "methods_and_checks": ["Slab DFT in our DFT code, on the lowest flat and heaped clusters that a search with learned potentials and DFT found. Each semilocal method relaxed those, and any hybrid's or VASP's values are single points. A positive binding is a gain. One that breaks or much stretches a bond of the slab counts as reacted, and is used only where no other was found, or where most clusters react. A cluster is heaped if an atom sits on top of others, or stands over 1.2 Å above one and clearly further from the slab, so an upright one counts. Any other is called flat, and can be tilted, puckered or even three-dimensional. Either may be a saddle. This method missed our own marks against measurements. In r²SCAN+rVV10, dimers' binding on metals had a median error of 47% (0.09 eV; always guessing the measured median gives 34%), too strong in 6 of 14, with the right sign in 10 of 11 changes over 0.1 eV. Lone atoms' binding, nearly all on metals, had a median error of 26% (0.53 eV; always guessing the measured median gives 15%), too strong in 21 of 26, with the right sign in 48 of 62 changes over 0.1 eV. Whether the flat cluster of six is the lower gave the observed wetting in 50 of 59 pairs, and wrongly said 'wets' in 9 and 'does not wet' in 0, while guessing that metals alone are wetted gets 50. No nitride, silica or passivated face was among these. The search can miss a form's lowest cluster, and the slab, its mesh or a sheet's cell can be too small. A search of twice the effort from another seed, on 25 random pairs whose surface mostly stays intact, ended over 0.1 eV lower for 8 of 129 structures and as much higher for 1 (by at most 1.2 eV, or 11% of that one's binding against free atoms). It found 6 forms that the first hadn't, and missed 3. With a denser mesh (and a metal one layer thicker) or a wider sheet, the binding per atom of 12 clusters of four against free atoms moved by at most 0.09 eV (2%). Heaped less flat moved by at most 0.11 eV (10% of its mean size), but for one case whose new search missed the lowest heap, by 2.0 eV."], "members": [{"member": "2 atoms", "note": "A reacted structure lies 3.4 eV lower in r²SCAN+rVV10. Its own record lists doubts.", "r²SCAN+rVV10": 2.52, "PBEsol": 4.63, "rev-vdW-DF2": 4.31, "HSE06+D3(BJ)": 2.2}, {"member": "3 atoms", "note": "Its flat form's atoms differ in height by 1.2 Å, so that form isn't a level layer. A reacted structure lies 4.1 eV lower in r²SCAN+rVV10. Its own record lists doubts.", "r²SCAN+rVV10": 1.73, "PBEsol": 3.25, "rev-vdW-DF2": 2.71}, {"member": "4 atoms", "note": "A reacted structure lies 2.2 eV lower in r²SCAN+rVV10. Its own record lists doubts.", "r²SCAN+rVV10": 4.32, "PBEsol": 6.02, "rev-vdW-DF2": 5.45}, {"member": "5 atoms", "note": "A reacted structure lies 3.3 eV lower in r²SCAN+rVV10. Its own record lists doubts.", "r²SCAN+rVV10": 2.74, "PBEsol": 4.0, "rev-vdW-DF2": 3.65}, {"member": "6 atoms", "note": "A reacted structure lies 2.7 eV lower in r²SCAN+rVV10. Its own record lists doubts.", "r²SCAN+rVV10": 4.09, "PBEsol": 5.48, "rev-vdW-DF2": 4.98}], "agreement": {"margin": 0.05, "all methods": {"on_each_member's_sign": {"agree": 5, "disagree": 0}, "on_each_pair's_order": {"agree": 9, "disagree": 1}}, "PBEsol against r²SCAN+rVV10": {"on_each_member's_sign": {"agree": 5, "disagree": 0}, "on_each_pair's_order": {"agree": 9, "disagree": 1}, "mean_difference": 1.6, "mean_absolute_difference_as_percent_of_the_mean_size": 51.8, "mean_absolute_difference_in_changes_between_members_as_percent_of_their_mean_size": 29.8}, "rev-vdW-DF2 against r²SCAN+rVV10": {"on_each_member's_sign": {"agree": 5, "disagree": 0}, "on_each_pair's_order": {"agree": 9, "disagree": 1}, "mean_difference": 1.14, "mean_absolute_difference_as_percent_of_the_mean_size": 37.0, "mean_absolute_difference_in_changes_between_members_as_percent_of_their_mean_size": 29.9}}}, {"quantity": "energy per atom over the bulk metal, in eV", "methods_and_checks": ["Slab DFT in our DFT code, on the lowest flat and heaped clusters that a search with learned potentials and DFT found. Each semilocal method relaxed those, and any hybrid's or VASP's values are single points. A positive binding is a gain. One that breaks or much stretches a bond of the slab counts as reacted, and is used only where no other was found, or where most clusters react. A cluster is heaped if an atom sits on top of others, or stands over 1.2 Å above one and clearly further from the slab, so an upright one counts. Any other is called flat, and can be tilted, puckered or even three-dimensional. Either may be a saddle. This method missed our own marks against measurements. In r²SCAN+rVV10, dimers' binding on metals had a median error of 47% (0.09 eV; always guessing the measured median gives 34%), too strong in 6 of 14, with the right sign in 10 of 11 changes over 0.1 eV. Lone atoms' binding, nearly all on metals, had a median error of 26% (0.53 eV; always guessing the measured median gives 15%), too strong in 21 of 26, with the right sign in 48 of 62 changes over 0.1 eV. Whether the flat cluster of six is the lower gave the observed wetting in 50 of 59 pairs, and wrongly said 'wets' in 9 and 'does not wet' in 0, while guessing that metals alone are wetted gets 50. No nitride, silica or passivated face was among these. The search can miss a form's lowest cluster, and the slab, its mesh or a sheet's cell can be too small. A search of twice the effort from another seed, on 25 random pairs whose surface mostly stays intact, ended over 0.1 eV lower for 8 of 129 structures and as much higher for 1 (by at most 1.2 eV, or 11% of that one's binding against free atoms). It found 6 forms that the first hadn't, and missed 3. With a denser mesh (and a metal one layer thicker) or a wider sheet, the binding per atom of 12 clusters of four against free atoms moved by at most 0.09 eV (2%). Heaped less flat moved by at most 0.11 eV (10% of its mean size), but for one case whose new search missed the lowest heap, by 2.0 eV."], "members": [{"member": "2 atoms", "note": "A reacted structure lies 3.4 eV lower in r²SCAN+rVV10. Its own record lists doubts.", "r²SCAN+rVV10": 4.49, "PBEsol": 4.7, "rev-vdW-DF2": 4.37}, {"member": "3 atoms", "note": "Its flat form's atoms differ in height by 1.2 Å, so that form isn't a level layer. A reacted structure lies 4.1 eV lower in r²SCAN+rVV10. Its own record lists doubts.", "r²SCAN+rVV10": 4.33, "PBEsol": 4.39, "rev-vdW-DF2": 4.18}, {"member": "4 atoms", "note": "A reacted structure lies 2.2 eV lower in r²SCAN+rVV10. Its own record lists doubts.", "r²SCAN+rVV10": 3.61, "PBEsol": 3.54, "rev-vdW-DF2": 3.4}, {"member": "5 atoms", "note": "A reacted structure lies 3.3 eV lower in r²SCAN+rVV10. Its own record lists doubts.", "r²SCAN+rVV10": 3.49, "PBEsol": 3.43, "rev-vdW-DF2": 3.3}, {"member": "6 atoms", "note": "A reacted structure lies 2.7 eV lower in r²SCAN+rVV10. Its own record lists doubts.", "r²SCAN+rVV10": 3.18, "PBEsol": 3.12, "rev-vdW-DF2": 3.01}], "agreement": {"margin": 0.04, "all methods": {"on_each_member's_sign": {"agree": 5, "disagree": 0}, "on_each_pair's_order": {"agree": 10, "disagree": 0}}, "PBEsol against r²SCAN+rVV10": {"on_each_member's_sign": {"agree": 5, "disagree": 0}, "on_each_pair's_order": {"agree": 10, "disagree": 0}, "mean_difference": 0.016, "mean_absolute_difference_as_percent_of_the_mean_size": 2.4, "mean_absolute_difference_in_changes_between_members_as_percent_of_their_mean_size": 19.7}, "rev-vdW-DF2 against r²SCAN+rVV10": {"on_each_member's_sign": {"agree": 5, "disagree": 0}, "on_each_pair's_order": {"agree": 10, "disagree": 0}, "mean_difference": -0.168, "mean_absolute_difference_as_percent_of_the_mean_size": 4.4, "mean_absolute_difference_in_changes_between_members_as_percent_of_their_mean_size": 6.4}}}]}